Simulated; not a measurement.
{"formula": "FrSb(PO4)2", "space_group": "P-3", "property": "effective masses", "method": {"name": "r²SCAN without spin–orbit coupling or phonons, as the bare bands' conductivity masses, averaged over each edge's carriers at 300 K", "program": "The DFT code and BoltzTraP2 26.3.1"}, "notes": ["A carrier's mass is the harmonic mean over directions.", "The distance to the next band is the least at one k-point, among the states within 0.1 eV of the edge.", "Spin–orbit coupling on its heavy atoms can change the masses markedly.", "The remaining notes are on the crystal's structure and ground state.", "Nearly all the compounds of Fr from which the hull is built are copies of like elements' compounds, so a missing competing phase is likelier than usual.", "The gap in r²SCAN is typically 20 to 30% too narrow, by our tests."], "caution": "Some of these results are doubtful; see the notes after them.", "structure": {"cell": {"a": 4.861, "c": 9.475}, "sites": [["Fr", "1a", 0, 0, 0], ["Sb", "1b", 0, 0, 0.5], ["P", "2d", "1/3", "2/3", 0.3168], ["O", "2d", "1/3", "2/3", 0.1607], ["O", "6g", 0.0563, 0.35, 0.3775]], "relaxed_in": "r²SCAN", "starting_structure": "a guess, made by putting other elements into another crystal's structure, with its cell estimated from like compounds, by learned potentials and a fit to DFT's volumes"}, "values": {"electron_mass_mₑ": 1.1, "electron_masses_by_direction_mₑ": {"in the ab plane": 0.91, "along c": 1.7}, "electron_density_of_states_mass_mₑ": 1.0, "effective_density_of_conduction_states_at_300_K_per_cm3": 2.5e+19, "conduction_bottom_at": "Γ", "distance_to_the_next_conduction_band_eV": 2.73, "hole_mass_mₑ": 4.3, "hole_masses_by_direction_mₑ": {"in the ab plane": 7.3, "along c": 2.3}, "hole_density_of_states_mass_mₑ": 10, "effective_density_of_valence_states_at_300_K_per_cm3": 8.1e+20, "valence_top_at": "A", "distance_to_the_next_valence_band_eV": 0.0}, "ground_state": {"method": "r²SCAN", "program": "dft", "energy_above_hull_meV_per_atom": 0, "magnetic_order": "none"}, "notes_on_the_results": {"notes": ["Two bands meet at the valence top, to within 5 meV."], "on_the_method": {"known_error": "We have no test on bands as narrow as its holes', whose masses depend strongly on the functional, and whose real carriers often hop as small polarons, while in our tests the electrons' masses of 12 semiconductors were 8% off HSE06's."}}, "run_times": {"this_property": ["r²SCAN single point with band energies (12 atoms, 75 k-points, bands at 58 k-points): 20 s on 4 vCPUs (Intel Xeon).", "r²SCAN single point with band energies, 4 runs (12 atoms, 75 k-points): from 9 s (bands at 135 k-points) to 33 s (bands at 320 k-points) on 16 vCPUs (Intel Xeon), summing to 90 s.", "BoltzTraP2, band interpolation and Boltzmann transport (12 atoms, 5 bands, 457 irreducible k-points): 6 s on 4 vCPUs (AMD EPYC).", "Together these used 26 vCPU-minutes."]}}